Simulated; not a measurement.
{"series": "P at the Σ7 (321)[-111] symmetric tilt boundary of fcc metals", "what_changes": "the host", "about": "These values are gathered from the members' own records, and the series may have further members that aren't given here. A pair of members is compared in the methods that have both. The methods disagree on it if two put it in opposite orders, each by more than any stated margin, and it's otherwise too close to tell if one is within that margin. Signs are counted likewise. A percentage is null where the mean size is within the margin. Agreement between methods doesn't show that they're right.", "quantities": [{"quantity": "segregation energy, in eV: the guest's lowest form at the boundary less its lowest in the bulk, so negative where it's bound", "methods_and_checks": ["r²SCAN relaxations, from a learned potential's search, with the other methods as single points on those structures, scaled to their own lattices. They're at 0 K, with one guest in a small periodic cell. In our tests on 14 cases in metals, twice the area moved the lowest segregation energy by 0.04 eV on average (6% of the mean size, and at most 0.20 eV), and the change in the work of separation by 0.05 eV on average (5% of the mean size, and at most 0.39 eV). Harder searches on other potentials found a form over 0.05 eV lower, in the bulk or at the boundary, in none of 40 random cases, and on the faces in 1 of 40. This sort missed its lab check, of segregation energies in metals. Differences between guests' enthalpies in one metal were off by 0.43 eV, or 139% of their measured size. The median of three of our higher-energy boundaries stood for a polycrystal. Ours is the lowest site's energy at 0 K, while a measurement is made hot, and averages over many sites."], "members": [{"member": "Cu", "r²SCAN": -0.9, "PBEsol": -0.85, "RPBE": -0.79}, {"member": "Rh", "r²SCAN": -1.68, "PBEsol": -1.66, "RPBE": -1.65}, {"member": "Ir", "r²SCAN": -2.0, "PBEsol": -1.94, "RPBE": -1.82}], "agreement": {"margin": 0.05, "all methods": {"on_each_member's_sign": {"agree": 3, "disagree": 0}, "on_each_pair's_order": {"agree": 3, "disagree": 0}}, "PBEsol against r²SCAN": {"on_each_member's_sign": {"agree": 3, "disagree": 0}, "on_each_pair's_order": {"agree": 3, "disagree": 0}, "mean_difference": 0.0433, "mean_absolute_difference_as_percent_of_the_mean_size": 2.8, "mean_absolute_difference_in_changes_between_members_as_percent_of_their_mean_size": 3.6}, "RPBE against r²SCAN": {"on_each_member's_sign": {"agree": 3, "disagree": 0}, "on_each_pair's_order": {"agree": 3, "disagree": 0}, "mean_difference": 0.107, "mean_absolute_difference_as_percent_of_the_mean_size": 7.0, "mean_absolute_difference_in_changes_between_members_as_percent_of_their_mean_size": 13.6}}}, {"quantity": "change in the ideal work of separation, in eV for each guest, when the boundary is parted into two free faces, with the guest in its lowest form on or just under either face", "methods_and_checks": ["r²SCAN relaxations, from a learned potential's search, with the other methods as single points on those structures, scaled to their own lattices. They're at 0 K, with one guest in a small periodic cell. In our tests on 14 cases in metals, twice the area moved the lowest segregation energy by 0.04 eV on average (6% of the mean size, and at most 0.20 eV), and the change in the work of separation by 0.05 eV on average (5% of the mean size, and at most 0.39 eV). Harder searches on other potentials found a form over 0.05 eV lower, in the bulk or at the boundary, in none of 40 random cases, and on the faces in 1 of 40. This sort passed its lab check, of the sign of a guest's effect on cohesion in metals. Most of those measurements are loose, and the size of the change is unchecked."], "members": [{"member": "Cu", "r²SCAN": -0.62, "PBEsol": -0.51, "RPBE": -0.47}, {"member": "Rh", "note": "In r²SCAN, on the faces, the cell without the guest is magnetic, which may be an artefact.", "r²SCAN": -0.87, "PBEsol": -0.91, "RPBE": -0.72}, {"member": "Ir", "r²SCAN": -1.84, "PBEsol": -1.83, "RPBE": -1.68}], "agreement": {"margin": 0.05, "all methods": {"on_each_member's_sign": {"agree": 3, "disagree": 0}, "on_each_pair's_order": {"agree": 3, "disagree": 0}}, "PBEsol against r²SCAN": {"on_each_member's_sign": {"agree": 3, "disagree": 0}, "on_each_pair's_order": {"agree": 3, "disagree": 0}, "mean_difference": 0.0267, "mean_absolute_difference_as_percent_of_the_mean_size": 4.8, "mean_absolute_difference_in_changes_between_members_as_percent_of_their_mean_size": 12.3}, "RPBE against r²SCAN": {"on_each_member's_sign": {"agree": 3, "disagree": 0}, "on_each_pair's_order": {"agree": 3, "disagree": 0}, "mean_difference": 0.153, "mean_absolute_difference_as_percent_of_the_mean_size": 13.8, "mean_absolute_difference_in_changes_between_members_as_percent_of_their_mean_size": 0.8}}}]}